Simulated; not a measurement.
{"material": "Pbam Pb₃O₄(110) on P4₂/nmc HfO₂(101)", "family": "junctions of semiconductors and insulators", "design": {"substrate": "HfO2 P4_2/nmc", "film": "Pb3O4", "fit": 1}, "method": "One abrupt interface between two stoichiometric slabs in vacuum, at 0 K, with the film strained to the substrate. Indices are on the axes of each space group's standard setting. Each crystal was relaxed beforehand in r²SCAN+rVV10 in VASP. The learned potential PET-MAD ranked its faces and endings, and with D3 chose the arrangement, and but for magnetic metals and some other magnets set the film's thinning and inner displacements and each slab's far face, which DFT holds as they are. r²SCAN+rVV10 in our DFT code (PAW, 480 eV, dipole correction) relaxed up to 6 Å on each side of the interface, and the same atoms of each slab alone, for up to three pairs of endings. The values are those of the pair with the highest work of separation less the cost of its two cuts, which is the potential's less what the bare slabs gain in DFT. Band edges are those of the unstrained bulk crystals in HSE06, plus any spin–orbit shift from r²SCAN in VASP, lined up by the atoms' potentials in each slab's middle, and followed to the interface along any field there.", "check_against_measurements": {"summary": "The valence offsets were compared with published measurements on 103 pairs, whatever face was measured, and the conduction offsets on 40, many of them derived from measured gaps. They were 0.91 and 0.93 eV off (root mean square). Half of the valence offsets were within 0.38 eV, but 19 missed by over 1 eV, and the worst by 3.9 eV. Sorted afterwards, those with a face that is said to be made neutral by a partly filled plane, or with a warning of a field, did no better than predicting no change, and those with a gap of over 6 eV were about 1.2 eV off. The work and the dipole are unchecked. About a fifth of the library was added after this comparison: most of its magnets, ordered alloys and semimetals, every crystal of over 24 atoms, and those with Pr, Nd or a noble gas.", "properties": {"valence offset": {"bar": "missed, with a mean error in a change of 0.92 eV, against a bar of 0.35 and 1.76 for predicting no change", "least_change_taken_as_resolved": "0.95 eV"}, "conduction offset": {"bar": "missed, with a mean error in a change of 0.70 eV, against a bar of 0.35 and 1.42 for predicting no change", "least_change_taken_as_resolved": "0.95 eV"}}}, "warnings": ["Nothing tests how far the two crystals would react in time, or whether this interface could be grown. Other faces, endings or oxygen contents can give very different values."], "substrate": {"formula": "HfO2", "space_group": "P4_2/nmc", "lattice_lengths_A": [3.564, 3.564, 5.152], "face": "(101)", "cells_in_the_ending": 1, "outer_planes_before_relaxing": "O₂, Hf₂ at 0.9 Å, O₂ at 1.6 Å, O₂ at 3.1 Å", "on_the_relaxed_bare_face": "each element's outermost atom lies at a depth of 0.0 Å for O and 0.9 Å for Hf", "hse06_gap_eV": 6.3, "r2scan_rvv10_gap_without_spin_orbit_coupling_eV": 5.16, "spin_orbit_coupling_included": true, "bare_ionisation_energy_eV": 8.3, "bare_electron_affinity_eV": 1.99}, "film": {"formula": "Pb3O4", "space_group": "Pbam", "lattice_lengths_A": [6.808, 9.883, 3.439], "face": "(110)", "cells_in_the_ending": 1, "outer_planes_before_relaxing": "Pb₂O, O at 0.5 Å, O₂ at 1.6 Å, Pb₂O at 2.0 Å", "on_the_relaxed_bare_face": "each element's outermost atom lies at a depth of 0.0 Å for O and 0.2 Å for Pb", "note": "The lattice lengths are the unstrained crystal's, and the bare levels the strained film's.", "hse06_gap_eV": 1.74, "r2scan_rvv10_gap_without_spin_orbit_coupling_eV": 1.23, "spin_orbit_coupling_included": true, "bare_ionisation_energy_eV": 5.63, "bare_electron_affinity_eV": 3.88}, "fit": "1 cell of Pb₃O₄(110) on 2 of HfO₂(101), with [001] along [010], in 44.7 Å² and 140 atoms; the film is strained by +4.4% and +3.6% in the plane and −2.6% along its normal", "values": {"valence_offset_eV": 1.5, "conduction_offset_eV": -3.06, "work_of_separation_J_per_m2": 0.74, "shortest_distance_across_A": 2.04, "interface_dipole_eV": -1.17, "alignment": "straddling (type I), with the lower conduction edge in Pb₃O₄ and the higher valence edge in Pb₃O₄"}, "standard_errors": {}, "definitions": {"valence_offset_eV": "The film's valence edge less the substrate's.", "conduction_offset_eV": "The film's conduction edge less the substrate's.", "work_of_separation_J_per_m2": "The energy to part the interface into two relaxed slabs, with the film still strained.", "shortest_distance_across_A": "The shortest distance between an atom of the substrate and one of the film.", "interface_dipole_eV": "How far joining raises the film's levels against the substrate's, from where a common vacuum level puts them."}, "search": ["the learned potential PET-MAD, with D3's dispersion, relaxed 32 placings, and has a work of separation of 0.75 J/m² for this one", "HfO₂ ends, before relaxing and in one cell of its face, in O₂, Hf₂ at 0.9 Å, O₂ at 1.6 Å, O₂ at 3.1 Å", "Pb₃O₄ ends, before relaxing and in one cell of its face, in Pb₂O, O at 0.5 Å, O₂ at 1.6 Å, Pb₂O at 2.0 Å"], "other_endings": [], "bonding": "shortest distance across 2.04 Å (O–Hf, the film's atom first); contacts within 1.17 times their covalent radii and 0.7 Å of both atoms' shortest: O–Hf 2.2 per nm² at 2.04 Å", "structure": {"cell_A": [[3.564, 0.0, 0.0], [0.0, 12.53, 0.0], [0.0, 0.0, 56.0]], "symbols": "O O Hf Hf O O O O Hf Hf O O O O Hf Hf O O O O Hf Hf O O O O Hf Hf O O O O Hf Hf O O O O Hf Hf O O O O Hf Hf O O O O Hf Hf O O O O Hf Hf O O O O Hf Hf O O O O Hf Hf O O O O Hf Hf O O O O Hf Hf O O O Pb Pb O O O Pb Pb O O O Pb Pb O O Pb Pb O O O Pb Pb O O O Pb Pb O O Pb Pb O O O Pb Pb O O O Pb Pb O O Pb Pb O O O Pb Pb O O O Pb Pb O", "substrate_atoms": 84, "positions_from_the_learned_potential_A": [[1.77, 5.68, 7.34], [0.0, 2.24, 7.54], [0.01, 4.52, 8.27], [1.78, 1.3, 8.17], [1.79, 3.64, 8.86], [3.56, 0.11, 9.1], [1.78, 1.51, 10.24], [0.0, 4.26, 10.5], [0.0, 0.28, 11.14], [1.78, 3.38, 11.1], [1.78, 5.68, 11.73], [0.0, 2.15, 11.99], [1.78, 3.57, 13.18], [0.0, 0.02, 13.47], [0.0, 2.3, 14.06], [1.78, 5.43, 14.06], [1.78, 1.45, 14.65], [0.0, 4.17, 14.93], [1.78, 5.59, 16.12], [0.0, 2.05, 16.4], [0.0, 4.33, 16.99], [1.78, 1.2, 16.99], [1.78, 3.47, 17.58], [0.0, 6.2, 17.87], [1.78, 1.36, 19.05], [0.0, 4.08, 19.33], [0.0, 0.09, 19.92], [1.78, 3.22, 19.92], [1.78, 5.5, 20.51], [0.0, 1.96, 20.8], [1.78, 3.42, 22.01], [3.55, 6.1, 22.31], [0.08, 2.17, 22.86], [1.77, 5.32, 23.03], [1.86, 1.27, 23.45], [0.01, 4.02, 23.79], [1.78, 5.47, 25.08], [0.1, 1.79, 25.13], [0.08, 4.12, 25.84], [1.95, 0.98, 25.7], [1.85, 3.16, 26.4], [0.05, 5.72, 27.03], [1.77, 11.95, 7.34], [0.0, 8.5, 7.54], [0.01, 10.79, 8.27], [1.78, 7.57, 8.17], [1.79, 9.91, 8.86], [3.56, 6.38, 9.1], [1.78, 7.77, 10.24], [0.0, 10.53, 10.5], [0.0, 6.54, 11.14], [1.78, 9.65, 11.1], [1.78, 11.94, 11.73], [0.0, 8.41, 11.99], [1.78, 9.83, 13.18], [0.0, 6.29, 13.47], [0.0, 8.57, 14.06], [1.78, 11.7, 14.06], [1.78, 7.71, 14.65], [0.0, 10.43, 14.93], [1.78, 11.86, 16.12], [0.0, 8.31, 16.4], [0.0, 10.59, 16.99], [1.78, 7.46, 16.99], [1.78, 9.74, 17.58], [0.0, 12.46, 17.87], [1.78, 7.62, 19.05], [0.0, 10.34, 19.33], [0.0, 6.36, 19.92], [1.78, 9.49, 19.92], [1.78, 11.77, 20.51], [0.0, 8.22, 20.8], [1.74, 9.64, 21.96], [0.03, 12.31, 22.28], [3.54, 8.29, 22.82], [1.82, 11.48, 22.84], [1.76, 7.52, 23.43], [3.45, 10.1, 23.8], [1.64, 11.65, 24.86], [3.47, 8.03, 25.76], [3.45, 10.35, 25.79], [1.66, 7.21, 26.5], [1.67, 9.69, 26.59], [3.31, 12.23, 26.74], [0.01, 0.58, 48.66], [1.78, 5.24, 48.47], [1.79, 11.69, 48.43], [1.78, 7.61, 48.17], [1.79, 3.06, 47.21], [0.0, 5.63, 47.07], [0.01, 1.68, 46.86], [0.0, 7.86, 46.89], [3.56, 10.03, 46.61], [1.79, 0.28, 46.45], [1.78, 8.01, 45.44], [1.79, 4.2, 45.08], [1.78, 10.36, 45.11], [0.0, 2.65, 44.95], [3.56, 8.93, 43.25], [1.77, 1.14, 43.08], [1.78, 7.39, 43.05], [1.78, 3.57, 42.75], [1.78, 11.35, 41.79], [3.56, 1.57, 41.6], [3.56, 9.99, 41.37], [3.56, 3.73, 41.37], [3.56, 5.88, 41.13], [1.78, 8.63, 40.95], [1.78, 3.87, 39.98], [1.78, 0.06, 39.69], [1.78, 6.32, 39.65], [3.56, 11.05, 39.49], [3.56, 4.9, 37.79], [1.77, 9.64, 37.62], [1.78, 3.35, 37.59], [1.78, 12.07, 37.29], [1.78, 7.31, 36.33], [3.56, 10.07, 36.14], [3.56, 5.95, 35.91], [3.56, 12.22, 35.91], [3.56, 1.85, 35.68], [1.78, 4.59, 35.49], [1.78, 12.37, 34.52], [1.78, 8.56, 34.24], [1.78, 2.28, 34.19], [3.56, 7.01, 34.03], [0.02, 0.71, 32.45], [1.74, 5.58, 32.16], [1.81, 11.76, 32.28], [1.73, 7.85, 31.42], [1.81, 3.14, 31.12], [3.52, 5.75, 30.64], [0.03, 1.83, 30.6], [3.51, 7.82, 30.04], [3.47, 9.9, 29.75], [1.81, 0.45, 30.26], [1.73, 7.52, 28.51], [1.83, 4.3, 28.95], [1.7, 11.05, 28.81], [0.04, 2.78, 28.75]], "relaxed_positions_A": [[1.77, 5.68, 7.34], [0.0, 2.24, 7.54], [0.01, 4.52, 8.27], [1.78, 1.3, 8.17], [1.79, 3.64, 8.86], [3.56, 0.11, 9.1], [1.78, 1.51, 10.24], [0.0, 4.26, 10.5], [0.0, 0.28, 11.14], [1.78, 3.38, 11.1], [1.78, 5.68, 11.73], [0.0, 2.15, 11.99], [1.78, 3.57, 13.18], [0.0, 0.02, 13.47], [0.0, 2.3, 14.06], [1.78, 5.43, 14.06], [1.78, 1.45, 14.65], [0.0, 4.17, 14.93], [1.78, 5.59, 16.12], [0.0, 2.05, 16.4], [0.0, 4.33, 16.99], [1.78, 1.2, 16.99], [1.78, 3.47, 17.58], [0.0, 6.2, 17.87], [1.78, 1.36, 19.05], [0.0, 4.08, 19.33], [0.0, 0.09, 19.92], [1.78, 3.22, 19.92], [1.78, 5.5, 20.51], [0.0, 1.96, 20.8], [1.78, 3.41, 22.01], [3.55, 6.1, 22.3], [0.09, 2.17, 22.86], [1.77, 5.32, 23.02], [1.86, 1.27, 23.46], [0.01, 4.02, 23.78], [1.79, 5.47, 25.08], [0.1, 1.8, 25.13], [0.08, 4.12, 25.82], [1.95, 0.98, 25.69], [1.86, 3.16, 26.4], [0.06, 5.72, 27.03], [1.77, 11.95, 7.34], [0.0, 8.5, 7.54], [0.01, 10.79, 8.27], [1.78, 7.57, 8.17], [1.79, 9.91, 8.86], [3.56, 6.38, 9.1], [1.78, 7.77, 10.24], [0.0, 10.53, 10.5], [0.0, 6.54, 11.14], [1.78, 9.65, 11.1], [1.78, 11.94, 11.73], [0.0, 8.41, 11.99], [1.78, 9.83, 13.18], [0.0, 6.29, 13.47], [0.0, 8.57, 14.06], [1.78, 11.7, 14.06], [1.78, 7.71, 14.65], [0.0, 10.43, 14.93], [1.78, 11.86, 16.12], [0.0, 8.31, 16.4], [0.0, 10.59, 16.99], [1.78, 7.46, 16.99], [1.78, 9.74, 17.58], [0.0, 12.46, 17.87], [1.78, 7.62, 19.05], [0.0, 10.34, 19.33], [0.0, 6.36, 19.92], [1.78, 9.49, 19.92], [1.78, 11.77, 20.51], [0.0, 8.22, 20.8], [1.74, 9.64, 21.96], [0.03, 12.32, 22.29], [3.54, 8.29, 22.81], [1.82, 11.47, 22.84], [1.76, 7.52, 23.43], [3.45, 10.1, 23.79], [1.65, 11.65, 24.86], [3.46, 8.03, 25.74], [3.45, 10.35, 25.78], [1.65, 7.2, 26.47], [1.67, 9.68, 26.59], [3.31, 12.23, 26.75], [0.02, 0.58, 48.62], [1.79, 5.24, 48.42], [1.8, 11.69, 48.39], [1.8, 7.62, 48.13], [1.8, 3.07, 47.17], [0.01, 5.64, 47.03], [0.02, 1.69, 46.82], [0.01, 7.87, 46.85], [3.57, 10.03, 46.57], [1.8, 0.28, 46.4], [1.79, 8.02, 45.4], [1.8, 4.2, 45.04], [1.79, 10.36, 45.06], [0.02, 2.66, 44.91], [3.57, 8.94, 43.2], [1.78, 1.15, 43.04], [1.79, 7.39, 43.0], [1.79, 3.58, 42.71], [1.79, 11.35, 41.74], [3.57, 1.57, 41.56], [3.57, 9.99, 41.32], [3.57, 3.73, 41.32], [3.57, 5.89, 41.09], [1.79, 8.63, 40.9], [1.79, 3.88, 39.94], [1.79, 0.07, 39.65], [1.79, 6.32, 39.61], [3.57, 11.05, 39.45], [3.57, 4.9, 37.74], [1.78, 9.64, 37.58], [1.79, 3.36, 37.54], [1.79, 12.07, 37.25], [1.79, 7.32, 36.28], [3.57, 10.07, 36.1], [3.57, 5.96, 35.86], [3.57, 12.23, 35.86], [3.57, 1.85, 35.63], [1.79, 4.6, 35.44], [1.79, 12.37, 34.48], [1.79, 8.56, 34.19], [1.79, 2.29, 34.15], [3.57, 7.02, 33.99], [0.04, 0.72, 32.44], [1.74, 5.6, 32.13], [1.82, 11.77, 32.21], [1.74, 7.85, 31.39], [1.82, 3.15, 31.12], [3.53, 5.74, 30.61], [0.04, 1.86, 30.6], [3.52, 7.81, 29.98], [3.47, 9.89, 29.69], [1.83, 0.48, 30.24], [1.73, 7.5, 28.49], [1.84, 4.32, 28.91], [1.7, 11.07, 28.76], [0.05, 2.78, 28.74]], "largest_force_eV_per_A": 0.041}, "run_times": ["structure search with the learned potential PET-MAD and D3 (140 atoms): 354 s on 16 vCPUs (AMD EPYC).", "r²SCAN+rVV10 potentials and edges of a bulk crystal in our DFT code, 2 runs (6 to 14 atoms): 4 to 8 s each on 16 vCPUs (AMD EPYC).", "HSE06 band edges of a bulk crystal in our DFT code, 2 runs (6 to 14 atoms): 7 to 11 s each on 16 vCPUs (AMD EPYC, Intel Xeon).", "r²SCAN+rVV10 relaxation of a slab in our DFT code, 3 runs (56 to 140 atoms): 68 to 798 s each on 16 vCPUs (AMD EPYC, Intel Xeon).", "r²SCAN+rVV10 single point of a slab in our DFT code, 3 runs (56 to 140 atoms): 20 to 188 s each on 16 vCPUs (AMD EPYC, Intel Xeon)."]}